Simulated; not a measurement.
{"material": "F-43m SiC(110) on R-3c Cr₂O₃(01-12)", "family": "junctions of semiconductors and insulators", "design": {"substrate": "Cr2O3", "film": "SiC", "fit": 1}, "method": "One abrupt interface between two stoichiometric slabs in vacuum, at 0 K, with the film strained to the substrate. Indices are on the axes of each space group's standard setting. Each crystal was relaxed beforehand in r²SCAN+rVV10 in VASP. The learned potential PET-MAD ranked its faces and endings, and with D3 chose the arrangement, and but for magnetic metals and some other magnets set the film's thinning and inner displacements and each slab's far face, which DFT holds as they are. r²SCAN+rVV10 in our DFT code (PAW, 480 eV, dipole correction) relaxed up to 6 Å on each side of the interface, and the same atoms of each slab alone, for up to three pairs of endings. The values are those of the pair with the highest work of separation less the cost of its two cuts, which is the potential's less what the bare slabs gain in DFT. Band edges are those of the unstrained bulk crystals in HSE06, plus any spin–orbit shift from r²SCAN in VASP, lined up by the atoms' potentials in each slab's middle, and followed to the interface along any field there.", "check_against_measurements": {"summary": "The valence offsets were compared with published measurements on 103 pairs, whatever face was measured, and the conduction offsets on 40, many of them derived from measured gaps. They were 0.91 and 0.93 eV off (root mean square). Half of the valence offsets were within 0.38 eV, but 19 missed by over 1 eV, and the worst by 3.9 eV. Sorted afterwards, those with a face that is said to be made neutral by a partly filled plane, or with a warning of a field, did no better than predicting no change, and those with a gap of over 6 eV were about 1.2 eV off. The work and the dipole are unchecked. About a fifth of the library was added after this comparison: most of its magnets, ordered alloys and semimetals, every crystal of over 24 atoms, and those with Pr, Nd or a noble gas.", "properties": {"valence offset": {"bar": "missed, with a mean error in a change of 0.92 eV, against a bar of 0.35 and 1.76 for predicting no change", "least_change_taken_as_resolved": "0.95 eV"}, "conduction offset": {"bar": "missed, with a mean error in a change of 0.70 eV, against a bar of 0.35 and 1.42 for predicting no change", "least_change_taken_as_resolved": "0.95 eV"}}}, "known_limit": "Our DFT code often warns that a k-mesh, which is shifted off Γ, lacks the crystal's symmetry. For 107 bulk crystals with that warning, the HSE06 gaps were within 0.1 eV of VASP's. Its effect on the slabs is untested.", "warnings": ["HSE06 can miss a magnet's gap by over 1 eV. It makes those of iron(III)'s and chromium(III)'s oxides too wide, and those of manganese(II)'s compounds too narrow.", "Nothing tests how far the two crystals would react in time, or whether this interface could be grown. Other faces, endings or oxygen contents can give very different values."], "caution": "Some of these results are doubtful; see the notes after them.", "substrate": {"formula": "Cr2O3", "space_group": "R-3c", "lattice_lengths_A": [4.943, 4.943, 13.626], "face": "(01-12)", "cells_in_the_ending": 1, "outer_planes_before_relaxing": "O₂, Cr₂ at 0.4 Å, O₂ at 1.1 Å, Cr₂ at 1.8 Å", "on_the_relaxed_bare_face": "each element's outermost atom lies at a depth of 0.0 Å for O and 0.5 Å for Cr", "space_group_note": "The group is that without the spins. The cell was relaxed in a magnetic order of lower symmetry.", "hse06_gap_eV": 4.54, "r2scan_rvv10_gap_without_spin_orbit_coupling_eV": 2.59, "spin_orbit_coupling_included": false, "bare_ionisation_energy_eV": 6.88, "bare_electron_affinity_eV": 2.33}, "film": {"formula": "SiC", "space_group": "F-43m", "lattice_lengths_A": [4.35, 4.35, 4.35], "face": "(110)", "cells_in_the_ending": 1, "outer_planes_before_relaxing": "SiC, SiC at 1.5 Å", "on_the_relaxed_bare_face": "each element's outermost atom lies at a depth of 0.0 Å for C and 0.2 Å for Si", "note": "The lattice lengths are the unstrained crystal's, and the bare levels the strained film's.", "hse06_gap_eV": 2.22, "r2scan_rvv10_gap_without_spin_orbit_coupling_eV": 1.68, "spin_orbit_coupling_included": false, "bare_ionisation_energy_eV": 6.68, "bare_electron_affinity_eV": 4.45}, "fit": "6 cells of SiC(110) on 3 of Cr₂O₃(01-12), with [1-1-2] along [01-1-1], in 79.5 Å² and 294 atoms; the film is strained by +0.7% and −1.6% in the plane and +0.2% along its normal", "values": {"valence_offset_eV": 1.79, "conduction_offset_eV": -0.53, "work_of_separation_J_per_m2": 1.67, "shortest_distance_across_A": 1.57, "interface_dipole_eV": 1.58, "alignment": "straddling (type I), with the lower conduction edge in SiC and the higher valence edge in SiC"}, "standard_errors": {}, "definitions": {"valence_offset_eV": "The film's valence edge less the substrate's.", "conduction_offset_eV": "The film's conduction edge less the substrate's.", "work_of_separation_J_per_m2": "The energy to part the interface into two relaxed slabs, with the film still strained.", "shortest_distance_across_A": "The shortest distance between an atom of the substrate and one of the film.", "interface_dipole_eV": "How far joining raises the film's levels against the substrate's, from where a common vacuum level puts them."}, "search": ["the learned potential PET-MAD, with D3's dispersion, relaxed 32 placings, and has a work of separation of 2.79 J/m² for this one", "Cr₂O₃ ends, before relaxing and in one cell of its face, in O₂, Cr₂ at 0.4 Å, O₂ at 1.1 Å, Cr₂ at 1.8 Å", "SiC ends, before relaxing and in one cell of its face, in SiC, SiC at 1.5 Å", "the potential has no spin, and was given Ga in place of Cr"], "other_endings": [], "bonding": "shortest distance across 1.57 Å (C–O, the film's atom first); contacts within 1.17 times their covalent radii and 0.7 Å of both atoms' shortest: C–O 1.3 per nm² at 1.57 Å, Si–O 6.3 per nm² at 1.62–1.74 Å, C–Cr 5.0 per nm² at 2.07–2.14 Å, Si–Cr 1.3 per nm² at 2.36 Å", "magnetism": ["bulk Cr₂O₃ is antiferromagnetic, with 2.8 µB on Cr, which came lowest from 10 collinear starts in VASP's r²SCAN before it was relaxed, by 23 meV for each magnetic atom; longer and non-collinear orders weren't tried, and the real crystal's may differ", "in our DFT code's spheres, which differ from VASP's, its magnetic atoms nearest the interface have 2.3 to 2.7 µB on Cr, against 2.3 µB on Cr at the bare face; inside the slab they have 2.3 to 2.4 µB on Cr", "Cr₂O₃'s cells are counted as magnetic ones, and its slab's moments needn't cancel", "with spins started as in the bulk, the joined cell has 2.0 µB, and its parts 0.0"], "moments_of_the_structures_atoms_bohr_magnetons": [-0.02, -0.02, -2.3, -2.3, -0.02, -0.02, 2.3, 2.3, 0.01, 0.01, -0.0, -0.0, -2.29, -2.29, 0.0, 0.0, 2.35, 2.35, 0.0, 0.0, 0.0, 0.0, -2.34, -2.34, -0.0, -0.0, 2.34, 2.34, -0.0, 0.0, 0.0, 0.0, -2.34, -2.32, -0.0, -0.01, 2.33, 2.27, 0.01, -0.0, 0.01, 0.03, -2.24, -2.13, -0.01, -0.04, 2.41, 2.29, -0.01, 0.01, -0.02, -0.02, -2.3, -2.3, -0.02, -0.02, 2.3, 2.3, 0.01, 0.01, -0.0, -0.0, -2.29, -2.29, 0.0, 0.0, 2.35, 2.35, 0.0, 0.0, 0.0, 0.0, -2.34, -2.34, 0.0, 0.0, 2.34, 2.34, -0.0, 0.0, -0.01, 0.0, -2.34, -2.35, -0.0, -0.01, 2.37, 2.32, 0.01, 0.01, -0.01, 0.02, -2.28, -2.2, 0.02, -0.03, 2.37, 2.33, 0.01, 0.03, -0.02, -0.02, -2.3, -2.3, -0.02, -0.02, 2.3, 2.3, 0.01, 0.01, -0.0, -0.0, -2.29, -2.29, 0.0, 0.0, 2.35, 2.35, 0.0, 0.0, -0.0, -0.0, -2.34, -2.34, 0.0, 0.0, 2.34, 2.34, 0.0, -0.0, -0.0, -0.01, -2.34, -2.32, 0.01, 0.01, 2.29, 2.35, 0.0, 0.02, -0.02, -0.0, -2.21, -2.09, -0.06, -0.01, 2.32, 2.73, 0.02, -0.0, -0.0, 0.0, -0.0, -0.0, -0.0, 0.0, 0.0, -0.0, -0.0, 0.0, 0.0, -0.0, -0.0, 0.0, 0.0, -0.0, -0.0, 0.0, 0.0, -0.0, 0.0, -0.0, 0.01, -0.03, -0.0, 0.0, 0.0, 0.0, -0.0, 0.0, 0.0, -0.0, -0.0, 0.0, 0.0, -0.0, -0.0, 0.0, 0.0, -0.0, -0.0, 0.0, 0.0, 0.0, 0.01, 0.0, 0.01, -0.06, 0.0, -0.0, -0.0, 0.0, 0.0, -0.0, -0.0, 0.0, 0.0, -0.0, -0.0, 0.0, 0.0, 0.0, -0.0, 0.0, 0.0, 0.0, -0.0, 0.04, -0.0, 0.03, -0.02, 0.36, -0.0, 0.0, -0.0, -0.0, -0.0, -0.0, -0.0, -0.0, -0.0, -0.0, 0.0, -0.0, -0.0, 0.0, 0.0, -0.0, -0.0, 0.0, 0.0, -0.0, 0.0, 0.03, 0.0, -0.03, 0.0, 0.0, 0.0, -0.0, 0.0, -0.0, 0.0, 0.0, 0.0, -0.0, 0.0, 0.0, 0.0, 0.0, 0.0, 0.0, 0.0, -0.0, -0.0, 0.0, 0.0, 0.0, 0.0, 0.01, 0.0, 0.0, 0.0, 0.0, 0.0, -0.0, 0.0, -0.0, -0.0, 0.0, 0.0, -0.0, -0.0, -0.0, 0.0, 0.0, 0.0, -0.0, 0.0, -0.0, 0.0, 0.0, 0.01, -0.04], "structure": {"cell_A": [[0.0, 5.364, 0.0], [-14.829, 0.0, 0.0], [0.0, 0.0, 50.4]], "symbols": "O O Cr Cr O O Cr Cr O O O O Cr Cr O O Cr Cr O O O O Cr Cr O O Cr Cr O O O O Cr Cr O O Cr Cr O O O O Cr Cr O O Cr Cr O O O O Cr Cr O O Cr Cr O O O O Cr Cr O O Cr Cr O O O O Cr Cr O O Cr Cr O O O O Cr Cr O O Cr Cr O O O O Cr Cr O O Cr Cr O O O O Cr Cr O O Cr Cr O O O O Cr Cr O O Cr Cr O O O O Cr Cr O O Cr Cr O O O O Cr Cr O O Cr Cr O O O O Cr Cr O O Cr Cr O O Si C Si C Si C Si C Si C Si C Si C Si C Si C Si C Si C Si C Si C Si C Si C Si C Si C Si C Si C Si C Si C Si C Si C Si C Si C Si C Si C Si C Si C Si C Si C Si C Si C Si C Si C Si C Si C Si C Si C Si C Si C Si C Si C Si C Si C Si C Si C Si C Si C Si C Si C Si C Si C Si C Si C Si C Si C Si C Si C Si C Si C Si C Si C Si C Si C Si C Si C Si C Si C Si C Si C Si C", "substrate_atoms": 150, "positions_from_the_learned_potential_A": [[-8.16, 1.16, 7.37], [-9.14, 3.84, 7.37], [-4.79, 0.25, 7.79], [-7.57, 2.94, 7.79], [-5.9, 1.76, 8.35], [-6.45, 4.44, 8.35], [-7.38, 0.57, 9.16], [-4.98, 3.26, 9.16], [-9.11, 5.18, 9.6], [-8.18, 2.5, 9.6], [-5.7, 3.41, 10.94], [-6.65, 0.73, 10.94], [-7.42, 2.64, 11.34], [-4.94, 5.32, 11.33], [-8.37, 4.1, 12.09], [-8.94, 1.42, 12.09], [-4.94, 2.98, 12.8], [-7.41, 0.3, 12.8], [-6.65, 2.12, 13.21], [-5.7, 4.8, 13.21], [-8.17, 0.31, 14.6], [-9.13, 2.99, 14.6], [-4.94, 4.81, 15.01], [-7.41, 2.13, 15.01], [-5.89, 1.01, 15.72], [-6.46, 3.69, 15.72], [-7.41, 5.26, 16.42], [-4.94, 2.57, 16.42], [-9.13, 4.39, 16.83], [-8.17, 1.71, 16.83], [-5.7, 2.59, 18.23], [-6.65, 5.27, 18.23], [-7.41, 1.73, 18.64], [-4.94, 4.41, 18.64], [-8.41, 3.26, 19.41], [-8.97, 0.57, 19.39], [-4.97, 2.07, 20.2], [-7.54, 4.77, 20.2], [-6.7, 1.31, 20.52], [-5.76, 4.01, 20.4], [-8.37, 5.03, 21.95], [-9.21, 2.37, 21.96], [-5.24, 4.5, 22.09], [-7.62, 1.5, 22.27], [-6.23, 0.43, 23.08], [-6.42, 3.2, 22.74], [-7.07, 4.19, 24.37], [-5.23, 1.95, 23.71], [-9.66, 4.42, 24.68], [-7.56, 2.38, 24.61], [-3.21, 1.16, 7.37], [-4.2, 3.84, 7.37], [-14.67, 0.25, 7.79], [-2.62, 2.94, 7.79], [-0.96, 1.76, 8.35], [-1.51, 4.44, 8.35], [-2.44, 0.57, 9.16], [-0.03, 3.26, 9.16], [-4.17, 5.18, 9.6], [-3.24, 2.5, 9.6], [-0.76, 3.41, 10.94], [-1.71, 0.73, 10.94], [-2.47, 2.64, 11.34], [-14.83, 5.32, 11.33], [-3.42, 4.1, 12.09], [-3.99, 1.42, 12.09], [-0.0, 2.98, 12.8], [-2.47, 0.3, 12.8], [-1.71, 2.12, 13.21], [-0.76, 4.8, 13.21], [-3.23, 0.31, 14.6], [-4.18, 2.99, 14.6], [-0.0, 4.81, 15.01], [-2.47, 2.13, 15.01], [-0.95, 1.01, 15.72], [-1.52, 3.69, 15.72], [-2.47, 5.26, 16.42], [-0.0, 2.57, 16.42], [-4.18, 4.39, 16.83], [-3.23, 1.71, 16.83], [-0.76, 2.59, 18.23], [-1.71, 5.27, 18.23], [-2.47, 1.73, 18.64], [-0.0, 4.41, 18.64], [-3.43, 3.21, 19.49], [-3.97, 0.56, 19.47], [-14.82, 1.98, 20.1], [-2.5, 4.72, 20.21], [-1.68, 1.19, 20.53], [-0.75, 3.9, 20.55], [-3.42, 4.9, 22.1], [-4.2, 2.14, 22.06], [-0.11, 3.58, 22.33], [-2.46, 1.47, 22.24], [-1.36, 0.31, 23.25], [-1.71, 2.99, 22.95], [-2.58, 4.39, 23.9], [-14.65, 0.46, 24.26], [-5.16, 3.5, 24.82], [-4.4, 0.81, 24.88], [-13.1, 1.16, 7.37], [-14.08, 3.84, 7.37], [-9.73, 0.25, 7.79], [-12.51, 2.94, 7.79], [-10.85, 1.76, 8.35], [-11.4, 4.44, 8.35], [-12.32, 0.57, 9.16], [-9.92, 3.26, 9.16], [-14.06, 5.18, 9.6], [-13.13, 2.5, 9.6], [-10.65, 3.41, 10.94], [-11.59, 0.73, 10.94], [-12.36, 2.64, 11.34], [-9.88, 5.32, 11.33], [-13.31, 4.1, 12.09], [-13.88, 1.42, 12.09], [-9.89, 2.98, 12.8], [-12.36, 0.3, 12.8], [-11.6, 2.12, 13.21], [-10.65, 4.8, 13.21], [-13.12, 0.31, 14.6], [-14.07, 2.99, 14.6], [-9.89, 4.81, 15.01], [-12.36, 2.13, 15.01], [-10.84, 1.01, 15.72], [-11.41, 3.69, 15.72], [-12.36, 5.26, 16.42], [-9.89, 2.57, 16.42], [-14.07, 4.39, 16.83], [-13.12, 1.71, 16.83], [-10.65, 2.59, 18.23], [-11.6, 5.27, 18.23], [-12.36, 1.73, 18.64], [-9.89, 4.41, 18.64], [-13.34, 3.2, 19.42], [-13.84, 0.48, 19.45], [-9.85, 2.09, 20.16], [-12.29, 4.7, 19.91], [-11.59, 1.22, 20.4], [-10.76, 3.91, 20.55], [-13.73, 4.58, 23.27], [-13.99, 1.98, 21.89], [-10.0, 4.09, 22.4], [-12.15, 1.56, 22.14], [-10.93, 0.32, 22.84], [-11.55, 2.96, 23.14], [-12.8, 3.24, 24.5], [-10.44, 0.83, 24.57], [-14.5, 2.39, 24.72], [-12.26, 1.02, 24.92], [-10.33, 0.85, 42.79], [-9.58, 4.64, 43.03], [-10.2, 3.72, 41.55], [-9.58, 1.95, 41.51], [-10.2, 1.03, 39.94], [-9.6, 4.61, 39.97], [-10.2, 3.72, 38.43], [-9.59, 1.93, 38.42], [-10.2, 1.03, 36.89], [-9.59, 4.61, 36.89], [-10.2, 3.71, 35.35], [-9.59, 1.93, 35.35], [-10.2, 1.03, 33.81], [-9.59, 4.61, 33.81], [-10.2, 3.71, 32.26], [-9.59, 1.93, 32.26], [-10.19, 1.02, 30.73], [-9.59, 4.6, 30.72], [-10.18, 3.7, 29.18], [-9.59, 1.91, 29.19], [-10.22, 0.98, 27.67], [-9.58, 4.57, 27.61], [-10.2, 3.64, 26.09], [-9.69, 1.84, 26.1], [-12.8, 2.63, 42.79], [-12.05, 1.06, 43.03], [-12.67, 0.14, 41.55], [-12.05, 3.74, 41.51], [-12.67, 2.82, 39.94], [-12.07, 1.03, 39.97], [-12.67, 0.14, 38.43], [-12.06, 3.72, 38.42], [-12.67, 2.82, 36.89], [-12.06, 1.03, 36.89], [-12.67, 0.14, 35.35], [-12.06, 3.72, 35.35], [-12.67, 2.82, 33.81], [-12.06, 1.03, 33.81], [-12.67, 0.14, 32.26], [-12.06, 3.72, 32.26], [-12.65, 2.83, 30.73], [-12.06, 1.04, 30.75], [-12.68, 0.15, 29.24], [-12.03, 3.75, 29.21], [-12.65, 2.87, 27.68], [-12.07, 1.09, 27.74], [-12.71, 0.2, 26.29], [-12.04, 3.84, 26.17], [-2.91, 0.85, 42.79], [-2.16, 4.64, 43.03], [-2.79, 3.72, 41.55], [-2.17, 1.95, 41.51], [-2.79, 1.03, 39.94], [-2.18, 4.61, 39.97], [-2.78, 3.72, 38.43], [-2.18, 1.93, 38.42], [-2.79, 1.03, 36.89], [-2.18, 4.61, 36.89], [-2.79, 3.71, 35.35], [-2.18, 1.93, 35.35], [-2.79, 1.03, 33.81], [-2.18, 4.61, 33.81], [-2.79, 3.71, 32.26], [-2.18, 1.93, 32.26], [-2.79, 1.03, 30.73], [-2.18, 4.61, 30.73], [-2.79, 3.71, 29.19], [-2.17, 1.94, 29.22], [-2.76, 1.07, 27.63], [-2.19, 4.64, 27.66], [-2.79, 3.65, 26.16], [-2.11, 2.01, 26.25], [-0.44, 4.42, 42.79], [-14.52, 2.85, 43.03], [-0.32, 1.93, 41.55], [-14.52, 0.16, 41.51], [-0.32, 4.61, 39.94], [-14.54, 2.82, 39.97], [-0.31, 1.93, 38.43], [-14.53, 0.14, 38.42], [-0.31, 4.61, 36.89], [-14.54, 2.82, 36.89], [-0.31, 1.93, 35.35], [-14.54, 0.14, 35.35], [-0.31, 4.61, 33.81], [-14.54, 2.82, 33.81], [-0.31, 1.93, 32.26], [-14.54, 0.14, 32.26], [-0.32, 4.61, 30.73], [-14.51, 2.83, 30.75], [-0.3, 1.95, 29.22], [-14.55, 0.15, 29.2], [-0.34, 4.62, 27.64], [-14.5, 2.88, 27.7], [-0.34, 1.95, 26.25], [-14.53, 0.21, 26.21], [-5.38, 2.63, 42.79], [-4.63, 1.06, 43.03], [-5.26, 0.14, 41.55], [-4.64, 3.74, 41.51], [-5.26, 2.82, 39.94], [-4.65, 1.03, 39.97], [-5.26, 0.14, 38.43], [-4.65, 3.72, 38.42], [-5.26, 2.82, 36.89], [-4.65, 1.03, 36.89], [-5.26, 0.14, 35.35], [-4.65, 3.72, 35.35], [-5.26, 2.82, 33.81], [-4.65, 1.03, 33.81], [-5.26, 0.14, 32.26], [-4.65, 3.72, 32.26], [-5.25, 2.82, 30.72], [-4.66, 1.03, 30.74], [-5.25, 0.13, 29.19], [-4.66, 3.71, 29.18], [-5.29, 2.79, 27.64], [-4.63, 1.06, 27.7], [-5.16, 0.17, 26.18], [-4.64, 3.75, 26.17], [-7.85, 4.42, 42.79], [-7.1, 2.85, 43.03], [-7.73, 1.93, 41.55], [-7.11, 0.16, 41.51], [-7.73, 4.61, 39.94], [-7.12, 2.82, 39.97], [-7.73, 1.93, 38.43], [-7.12, 0.14, 38.42], [-7.73, 4.61, 36.89], [-7.12, 2.82, 36.89], [-7.73, 1.93, 35.35], [-7.12, 0.14, 35.35], [-7.73, 4.61, 33.81], [-7.12, 2.82, 33.81], [-7.73, 1.93, 32.26], [-7.12, 0.14, 32.26], [-7.72, 4.59, 30.71], [-7.12, 2.8, 30.7], [-7.73, 1.88, 29.15], [-7.12, 0.09, 29.15], [-7.71, 4.53, 27.58], [-7.17, 2.73, 27.56], [-7.84, 1.71, 26.08], [-7.04, 0.03, 26.03]], "relaxed_positions_A": [[-8.16, 1.16, 7.37], [-9.14, 3.84, 7.37], [-4.79, 0.25, 7.79], [-7.57, 2.94, 7.79], [-5.9, 1.76, 8.35], [-6.45, 4.44, 8.35], [-7.38, 0.57, 9.16], [-4.98, 3.26, 9.16], [-9.11, 5.18, 9.6], [-8.18, 2.5, 9.6], [-5.7, 3.41, 10.94], [-6.65, 0.73, 10.94], [-7.42, 2.64, 11.34], [-4.94, 5.32, 11.33], [-8.37, 4.1, 12.09], [-8.94, 1.42, 12.09], [-4.94, 2.98, 12.8], [-7.41, 0.3, 12.8], [-6.65, 2.12, 13.21], [-5.7, 4.8, 13.21], [-8.17, 0.31, 14.6], [-9.13, 2.99, 14.6], [-4.94, 4.81, 15.01], [-7.41, 2.13, 15.01], [-5.89, 1.01, 15.72], [-6.46, 3.69, 15.72], [-7.41, 5.26, 16.42], [-4.94, 2.57, 16.42], [-9.13, 4.39, 16.83], [-8.17, 1.71, 16.83], [-5.7, 2.59, 18.23], [-6.65, 5.27, 18.23], [-7.41, 1.73, 18.64], [-4.94, 4.41, 18.64], [-8.38, 3.28, 19.32], [-8.95, 0.62, 19.3], [-4.93, 2.18, 20.03], [-7.46, 4.85, 20.03], [-6.62, 1.27, 20.39], [-5.71, 4.02, 20.37], [-8.28, 5.0, 21.75], [-9.1, 2.25, 21.78], [-5.07, 4.16, 22.15], [-7.5, 1.4, 22.05], [-6.09, 0.32, 22.89], [-6.61, 3.09, 22.5], [-7.25, 4.44, 23.99], [-5.35, 1.99, 23.54], [-9.21, 4.52, 24.32], [-6.8, 2.71, 24.73], [-3.21, 1.16, 7.37], [-4.2, 3.84, 7.37], [-14.67, 0.25, 7.79], [-2.62, 2.94, 7.79], [-0.96, 1.76, 8.35], [-1.51, 4.44, 8.35], [-2.44, 0.57, 9.16], [-0.03, 3.26, 9.16], [-4.17, 5.18, 9.6], [-3.24, 2.5, 9.6], [-0.76, 3.41, 10.94], [-1.71, 0.73, 10.94], [-2.47, 2.64, 11.34], [-14.83, 5.32, 11.33], [-3.42, 4.1, 12.09], [-3.99, 1.42, 12.09], [0.0, 2.98, 12.8], [-2.47, 0.3, 12.8], [-1.71, 2.12, 13.21], [-0.76, 4.8, 13.21], [-3.23, 0.31, 14.6], [-4.18, 2.99, 14.6], [0.0, 4.81, 15.01], [-2.47, 2.13, 15.01], [-0.95, 1.01, 15.72], [-1.52, 3.69, 15.72], [-2.47, 5.26, 16.42], [0.0, 2.57, 16.42], [-4.18, 4.39, 16.83], [-3.23, 1.71, 16.83], [-0.76, 2.59, 18.23], [-1.71, 5.27, 18.23], [-2.47, 1.73, 18.64], [0.0, 4.41, 18.64], [-3.41, 3.29, 19.35], [-3.98, 0.62, 19.31], [-14.82, 2.18, 20.12], [-2.48, 4.86, 20.07], [-1.72, 1.32, 20.48], [-0.75, 3.98, 20.55], [-3.41, 5.04, 21.75], [-4.27, 2.28, 21.87], [-0.29, 3.78, 22.51], [-2.57, 1.41, 22.21], [-1.21, 0.18, 23.06], [-1.95, 3.01, 22.91], [-2.83, 4.55, 23.68], [-14.37, 0.88, 23.7], [-4.47, 3.58, 24.27], [-4.09, 0.81, 24.49], [-13.1, 1.16, 7.37], [-14.08, 3.84, 7.37], [-9.73, 0.25, 7.79], [-12.51, 2.94, 7.79], [-10.85, 1.76, 8.35], [-11.4, 4.44, 8.35], [-12.32, 0.57, 9.16], [-9.92, 3.26, 9.16], [-14.06, 5.18, 9.6], [-13.13, 2.5, 9.6], [-10.65, 3.41, 10.94], [-11.59, 0.73, 10.94], [-12.36, 2.64, 11.34], [-9.88, 5.32, 11.33], [-13.31, 4.1, 12.09], [-13.88, 1.42, 12.09], [-9.89, 2.98, 12.8], [-12.36, 0.3, 12.8], [-11.6, 2.12, 13.21], [-10.65, 4.8, 13.21], [-13.12, 0.31, 14.6], [-14.07, 2.99, 14.6], [-9.89, 4.81, 15.01], [-12.36, 2.13, 15.01], [-10.84, 1.01, 15.72], [-11.41, 3.69, 15.72], [-12.36, 5.26, 16.42], [-9.89, 2.57, 16.42], [-14.07, 4.39, 16.83], [-13.12, 1.71, 16.83], [-10.65, 2.59, 18.23], [-11.6, 5.27, 18.23], [-12.36, 1.73, 18.64], [-9.89, 4.41, 18.64], [-13.31, 3.28, 19.36], [-13.87, 0.59, 19.38], [-9.89, 2.16, 20.04], [-12.33, 4.84, 19.99], [-11.63, 1.27, 20.44], [-10.66, 3.95, 20.44], [-13.4, 4.8, 22.7], [-14.08, 2.11, 21.97], [-9.84, 4.0, 22.23], [-12.22, 1.22, 22.3], [-10.84, 0.12, 22.67], [-11.17, 2.77, 22.94], [-12.68, 3.3, 23.93], [-9.91, 1.17, 23.92], [-14.57, 2.84, 24.41], [-12.44, 1.32, 24.35], [-10.11, 1.02, 42.47], [-9.36, 4.81, 42.71], [-9.99, 3.89, 41.23], [-9.37, 2.12, 41.19], [-9.99, 1.2, 39.62], [-9.38, 4.78, 39.65], [-9.99, 3.89, 38.11], [-9.38, 2.1, 38.1], [-9.99, 1.2, 36.57], [-9.38, 4.78, 36.57], [-9.99, 3.89, 35.03], [-9.38, 2.1, 35.03], [-9.99, 1.2, 33.49], [-9.38, 4.78, 33.48], [-9.99, 3.89, 31.94], [-9.38, 2.1, 31.94], [-9.99, 1.21, 30.4], [-9.39, 4.78, 30.39], [-9.97, 3.89, 28.83], [-9.39, 2.09, 28.85], [-9.99, 1.2, 27.27], [-9.37, 4.77, 27.26], [-9.95, 3.83, 25.72], [-9.37, 2.08, 25.77], [-12.59, 2.81, 42.47], [-11.84, 1.23, 42.71], [-12.46, 0.31, 41.23], [-11.84, 3.91, 41.19], [-12.46, 2.99, 39.62], [-11.86, 1.2, 39.65], [-12.46, 0.31, 38.11], [-11.85, 3.89, 38.1], [-12.46, 2.99, 36.57], [-11.85, 1.21, 36.57], [-12.46, 0.31, 35.03], [-11.85, 3.89, 35.03], [-12.46, 2.99, 33.49], [-11.85, 1.21, 33.48], [-12.46, 0.31, 31.94], [-11.85, 3.89, 31.94], [-12.45, 3.01, 30.39], [-11.85, 1.22, 30.4], [-12.45, 0.35, 28.84], [-11.84, 3.93, 28.83], [-12.43, 3.07, 27.26], [-11.85, 1.27, 27.28], [-12.55, 0.37, 25.8], [-11.82, 4.02, 25.68], [-2.7, 1.02, 42.47], [-1.95, 4.81, 42.71], [-2.58, 3.89, 41.23], [-1.95, 2.12, 41.19], [-2.58, 1.2, 39.62], [-1.97, 4.78, 39.65], [-2.57, 3.89, 38.11], [-1.97, 2.1, 38.1], [-2.57, 1.2, 36.57], [-1.97, 4.78, 36.57], [-2.57, 3.89, 35.03], [-1.97, 2.1, 35.03], [-2.57, 1.2, 33.49], [-1.97, 4.78, 33.48], [-2.57, 3.89, 31.94], [-1.97, 2.1, 31.94], [-2.57, 1.2, 30.42], [-1.97, 4.79, 30.42], [-2.58, 3.88, 28.9], [-1.96, 2.11, 28.9], [-2.6, 1.19, 27.39], [-1.96, 4.81, 27.41], [-2.53, 3.88, 25.93], [-1.92, 2.18, 26.05], [-0.23, 4.59, 42.47], [-14.31, 3.02, 42.71], [-0.1, 2.1, 41.23], [-14.31, 0.33, 41.19], [-0.11, 4.78, 39.62], [-14.33, 2.99, 39.65], [-0.1, 2.1, 38.11], [-14.32, 0.31, 38.1], [-0.1, 4.78, 36.57], [-14.32, 2.99, 36.57], [-0.1, 2.1, 35.03], [-14.32, 0.31, 35.03], [-0.1, 4.78, 33.49], [-14.32, 2.99, 33.48], [-0.1, 2.1, 31.94], [-14.32, 0.31, 31.94], [-0.1, 4.8, 30.39], [-14.31, 3.02, 30.41], [-0.09, 2.14, 28.87], [-14.32, 0.35, 28.85], [-0.11, 4.84, 27.29], [-14.29, 3.08, 27.33], [-0.14, 2.14, 25.91], [-14.37, 0.4, 25.78], [-5.17, 2.81, 42.47], [-4.42, 1.23, 42.71], [-5.05, 0.31, 41.23], [-4.43, 3.91, 41.19], [-5.05, 2.99, 39.62], [-4.44, 1.2, 39.65], [-5.04, 0.31, 38.11], [-4.44, 3.89, 38.1], [-5.05, 2.99, 36.57], [-4.44, 1.21, 36.57], [-5.05, 0.31, 35.03], [-4.44, 3.89, 35.03], [-5.05, 2.99, 33.49], [-4.44, 1.21, 33.48], [-5.05, 0.31, 31.94], [-4.44, 3.89, 31.94], [-5.05, 2.98, 30.4], [-4.44, 1.19, 30.4], [-5.07, 0.28, 28.87], [-4.44, 3.86, 28.83], [-5.09, 2.91, 27.3], [-4.44, 1.17, 27.35], [-4.98, 0.26, 25.82], [-4.4, 3.87, 25.81], [-7.64, 4.59, 42.47], [-6.89, 3.02, 42.71], [-7.52, 2.1, 41.23], [-6.9, 0.33, 41.19], [-7.52, 4.78, 39.62], [-6.91, 2.99, 39.65], [-7.52, 2.1, 38.11], [-6.91, 0.31, 38.1], [-7.52, 4.78, 36.57], [-6.91, 2.99, 36.57], [-7.52, 2.1, 35.03], [-6.91, 0.31, 35.03], [-7.52, 4.78, 33.49], [-6.91, 2.99, 33.48], [-7.52, 2.1, 31.94], [-6.91, 0.31, 31.94], [-7.52, 4.76, 30.41], [-6.91, 2.98, 30.42], [-7.53, 2.06, 28.9], [-6.92, 0.27, 28.87], [-7.5, 4.71, 27.3], [-6.93, 2.91, 27.39], [-7.56, 1.93, 25.92], [-6.84, 0.21, 25.76]], "largest_force_eV_per_A": 0.086}, "notes_on_the_results": {"warnings": ["Alone, the slab of SiC has states deep in its gap, as a face that isn't fully reconstructed does. Its bare levels, the dipole and the work may therefore be far from a real surface's, and so may the line-up where the crystals hardly bond.", "The joined cell has rearranged, moving an atom of O in Cr₂O₃ by 2.4 Å, and another search could end elsewhere."]}, "run_times": ["structure search with the learned potential PET-MAD and D3 (294 atoms): 1,190 s on 16 vCPUs (AMD EPYC).", "r²SCAN+rVV10 potentials and edges of a bulk crystal in our DFT code, 2 runs (2 to 10 atoms): 6 to 21 s each on 16 vCPUs (AMD EPYC, Intel Xeon).", "HSE06 band edges of a bulk crystal in our DFT code, 2 runs (2 to 10 atoms): 8 to 43 s each on 16 vCPUs (Intel Xeon).", "r²SCAN+rVV10 relaxation of a slab in our DFT code, 2 runs (294 atoms): 3,713 to 3,898 s each on 60 vCPUs (AMD EPYC, Intel Xeon).", "r²SCAN+rVV10 single point of a slab in our DFT code (294 atoms): 418 s on 60 vCPUs (AMD EPYC).", "r²SCAN+rVV10 relaxation of a slab in our DFT code, 2 runs (144 to 150 atoms): 138 to 1,017 s each on 16 vCPUs (AMD EPYC, Intel Xeon).", "r²SCAN+rVV10 single point of a slab in our DFT code, 2 runs (144 to 150 atoms): 62 to 192 s each on 16 vCPUs (AMD EPYC)."]}